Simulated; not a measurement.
{"property": "how strain changes a point defect's energies", "host": "germanium", "formula": "Ge", "defect": "S on a site of Ge paired with an interstitial O", "symbol": "S_Ge–O_i", "method": "Plane-wave PAW DFT, in a supercell of 256 sites with one k-point away from Γ, Gaussian smearing of 0.01 eV and no symmetry, at 0 K and without vibrations, dispersion or spin–orbit coupling. Each charge starts from its own lowest site, structure and spin, which a search of many sites, rebonded shapes and random moves had found in r²SCAN and HSE06, without strain and with an older build. Other low shapes or spins were tried again here, and any that came lower was taken. HSE06 relaxed the atoms to 0.005 eV/Å without strain, and to 0.01 at each strain of the series. DD-r²SCAN and r²SCAN each moved the atoms again, without strain. Each method has its own lattice and elastic constants, and its cutoff's middle is 510 eV in HSE06, 570 eV in DD-r²SCAN and 570 eV in r²SCAN. DD-r²SCAN is a dielectric-dependent global hybrid on r²SCAN, whose 5.8% of exact exchange is the inverse of r²SCAN's optical permittivity. Each relaxed cell was searched for lower electronic states, with an open shell's net spin held. A strained one starts from the unstrained structure and magnetic order, so another form may come lower under strain. Dipoles come from the stress less the perfect supercell's, averaged over the defect's own symmetry. Charged formation energies have Kumagai and Oba's correction, with r²SCAN's static permittivity and its slope in the strain. Their dipoles take the band edge's own slope, in place of the program's estimated offset.", "known_error": "Against measurements, and as a share of their mean size, HSE06 missed the volumes of 12 dopants in Si, Ge, GaAs and diamond by 20% on average, the pressure shifts of 16 levels in Si, Ge, GaAs and InP by 19%, and the traceless dipoles of 6 defects in Si and diamond by 26%, with every clear sign right. Most of those levels' shifts are largely the band's own. No other host was checked, and so no oxide or nitride.", "definitions": "Strain and stress are positive in tension. The conventional cell's a lies along x and its b in the plane of x and y, and tensors are listed as xx, yy, zz, yz, xz and xy. The elastic dipole is minus the formation energy's slope in the strain, with the atoms' chemical potentials fixed. The relaxation volume is that energy's slope in the pressure, where 1 Å³ is 6.24 meV/GPa. It's the crystal's change of volume at a fixed number of sites. An atom's listed neighbours are only its nearest, and may leave out bonds that are over about a tenth longer. A charged defect's values depend on where its electrons go, and have the Fermi level tied to the valence band's top unless they name the conduction band. Where a strain splits either edge, dipoles and slopes take its mean, while the series takes the highest valence state and the lowest conduction one. Germanium's gap and conduction edge are taken at L, as in the real crystal, though a method can put Γ lower. Under biaxial strain the crystal is a film on the named plane with a free face, and under uniaxial stress a bar along the named direction with free sides, both by linear elasticity. Slopes are for the printed orientation under each equivalent plane or direction. The series takes at each sign the one that lowers the energy most, as if the defect could turn. Each charge is oriented and turned by itself, so the difference of two charges' printed slopes needn't be a level's.", "notes": ["In this host relaxation volumes, and the slopes that follow from them, depend on the supercell's size. In r²SCAN a larger supercell changed 9 of 13 tested states' relaxation volumes in this host by 12 to 36%."], "host_crystal": {"space_group": "Fd-3m", "a_b_c_Å": {"HSE06": [5.686, 5.686, 5.686], "DD-r²SCAN": [5.667, 5.667, 5.667], "r²SCAN": [5.676, 5.676, 5.676]}, "volume_per_atom_Å3": {"HSE06": 22.98, "DD-r²SCAN": 22.75, "r²SCAN": 22.86}, "bulk_modulus_GPa": {"HSE06": 72, "DD-r²SCAN": 74, "r²SCAN": 72}, "elastic_constants_in_HSE06_GPa": {"C11": 128, "C12": 44, "C44": 68}, "band_gap_eV": {"HSE06": 0.74, "DD-r²SCAN": 0.67, "r²SCAN": 0.43}, "gap_under_pressure_meV_per_GPa": {"HSE06": 51.2, "DD-r²SCAN": 48.4, "r²SCAN": 46.5}, "dipole_to_add_per_unit_charge_for_the_conduction_band_in_HSE06_eV": [3.7, 3.7, 3.7, 0.0, 0.0, 0.0]}, "states": [{"charge": 2, "net_spin_μB": 0, "structure_in_HSE06": {"point_group_within_0.04_Å": "m", "in_words": "One S has 4 Ge at 2.41 to 2.58 Å and 1 O at 2.83 Å, and lies 0.24 Å from a site of Ge, which in the perfect crystal has 4 neighbours at a mean 2.46 Å. One O lies between the sites, with 2 Ge at 1.74 to 1.79 Å. The host's other largest moves are Ge by 0.42 Å and Ge by 0.41 Å.", "nearest_atoms_Å": ["O -1.00 -1.00 0.06", "S 1.00 1.00 -0.06", "Ge -0.34 -0.34 1.52", "Ge -2.22 -2.22 -0.42", "Ge 2.38 2.38 1.36", "Ge 2.30 -0.62 -1.58", "Ge -0.62 2.30 -1.58"]}, "Bader_charges_and_volumes_in_HSE06": "S -0.83 e and 25.7 Å³; O -1.32 e and 15.8 Å³", "elastic_dipole_eV": {"HSE06": [7.4, 7.4, 7.1, 3.9, 3.9, 2.9], "DD-r²SCAN": [7.7, 7.7, 7.5, 4.0, 4.0, 2.9], "r²SCAN": [7.8, 7.8, 7.5, 3.9, 3.9, 2.8]}, "relaxation_volume_Å3": {"HSE06": 16.2, "DD-r²SCAN": 16.7, "r²SCAN": 17.2}, "relaxation_volume_with_the_Fermi_level_at_the_conduction_band_Å3": {"HSE06": 32.6, "DD-r²SCAN": 32.2, "r²SCAN": 32.1}, "slopes_of_the_formation_energy": {"meV_per_%_of_biaxial_strain": {"(0 0 1)": {"HSE06": -98, "DD-r²SCAN": -103, "r²SCAN": -103}, "(0 1 0), (1 0 0)": {"HSE06": -94, "DD-r²SCAN": -99, "r²SCAN": -99}}, "meV_per_%_of_strain_under_uniaxial_stress": {"[1 1 0]": {"HSE06": -78, "DD-r²SCAN": -80, "r²SCAN": -79}, "[1 -1 0]": {"HSE06": -18, "DD-r²SCAN": -20, "r²SCAN": -22}, "[1 0 -1], [0 1 -1]": {"HSE06": -6, "DD-r²SCAN": -7, "r²SCAN": -9}, "[0 1 1], [1 0 1]": {"HSE06": -86, "DD-r²SCAN": -89, "r²SCAN": -89}}}}, {"charge": 1, "net_spin_μB": 1, "structure_in_HSE06": {"point_group_within_0.04_Å": "1", "in_words": "One S has 3 Ge at 2.34 to 2.48 Å, and lies 0.41 Å from a site of Ge, which in the perfect crystal has 4 neighbours at a mean 2.46 Å. One O lies between the sites, with 2 Ge at 1.74 to 1.79 Å. The host's other largest moves are Ge by 0.45 Å and Ge by 0.40 Å. The largest moments, in μB, are 0.37 on Ge.", "nearest_atoms_Å": ["O -1.06 -0.94 -0.02", "S 1.06 0.94 0.02", "Ge -0.38 -0.30 1.46", "Ge -2.31 -2.12 -0.51", "Ge 2.34 2.40 1.33", "Ge 2.21 -0.55 -1.60", "Ge -0.78 2.38 -1.74"]}, "Bader_charges_and_volumes_in_HSE06": "S -0.82 e and 25.6 Å³; O -1.32 e and 15.9 Å³", "elastic_dipole_eV": {"HSE06": [8.4, 7.3, 8.4, 0.9, 7.6, 0.5], "DD-r²SCAN": [8.7, 7.6, 8.7, 1.0, 7.7, 0.5], "r²SCAN": [8.6, 7.7, 8.8, 1.4, 6.7, 0.6]}, "relaxation_volume_Å3": {"HSE06": 17.9, "DD-r²SCAN": 18.1, "r²SCAN": 18.7}, "relaxation_volume_with_the_Fermi_level_at_the_conduction_band_Å3": {"HSE06": 26.1, "DD-r²SCAN": 25.9, "r²SCAN": 26.1}, "slopes_of_the_formation_energy": {"meV_per_%_of_biaxial_strain": {"(0 0 1), (1 0 0)": {"HSE06": -99, "DD-r²SCAN": -102, "r²SCAN": -104}, "(0 1 0)": {"HSE06": -117, "DD-r²SCAN": -121, "r²SCAN": -120}}, "meV_per_%_of_strain_under_uniaxial_stress": {"[1 1 0]": {"HSE06": -54, "DD-r²SCAN": -55, "r²SCAN": -56}, "[1 -1 0]": {"HSE06": -43, "DD-r²SCAN": -44, "r²SCAN": -43}, "[1 0 -1]": {"HSE06": 21, "DD-r²SCAN": 19, "r²SCAN": 9}, "[0 1 1]": {"HSE06": -57, "DD-r²SCAN": -60, "r²SCAN": -66}, "[1 0 1]": {"HSE06": -135, "DD-r²SCAN": -138, "r²SCAN": -127}, "[0 1 -1]": {"HSE06": -40, "DD-r²SCAN": -40, "r²SCAN": -38}}}}, {"charge": 0, "net_spin_μB": 0, "structure_in_HSE06": {"point_group_within_0.04_Å": "1", "in_words": "One O lies between the sites, with 2 Ge at 1.74 to 1.79 Å. One S lies between the sites, with 3 Ge at 2.32 to 2.42 Å. A site of Ge, which in the perfect crystal has 4 neighbours at a mean 2.46 Å, is empty, with 1 Ge at 2.15 Å, 2 Ge at 2.41 to 2.54 Å and 1 Ge at 2.72 Å from its middle. The host's other largest moves are Ge by 0.44 Å, Ge by 0.39 Å and Ge by 0.31 Å.", "nearest_atoms_Å": ["O -1.43 -1.10 -0.08", "S 1.10 0.33 0.37", "Ge -0.81 -0.49 1.43", "Ge -2.71 -2.23 -0.58", "Ge -0.93 2.00 -1.54", "Ge 1.94 2.29 1.30", "Ge 1.81 -0.73 -1.69"]}, "Bader_charges_and_volumes_in_HSE06": "O -1.31 e and 15.8 Å³; S -0.89 e and 24.0 Å³", "elastic_dipole_eV": {"HSE06": [6.8, 6.4, 7.4, -0.4, 8.7, -0.8], "DD-r²SCAN": [7.2, 6.8, 7.8, -0.4, 8.9, -0.9], "r²SCAN": [7.2, 6.8, 7.8, -0.3, 8.7, -0.8]}, "relaxation_volume_Å3": {"HSE06": 15.3, "DD-r²SCAN": 15.8, "r²SCAN": 16.3}, "slopes_of_the_formation_energy": {"meV_per_%_of_biaxial_strain": {"(0 0 1)": {"HSE06": -81, "DD-r²SCAN": -86, "r²SCAN": -86}, "(0 1 0)": {"HSE06": -98, "DD-r²SCAN": -103, "r²SCAN": -103}, "(1 0 0)": {"HSE06": -91, "DD-r²SCAN": -96, "r²SCAN": -96}}, "meV_per_%_of_strain_under_uniaxial_stress": {"[1 1 0]": {"HSE06": -32, "DD-r²SCAN": -33, "r²SCAN": -34}, "[1 -1 0], [0 1 -1]": {"HSE06": -48, "DD-r²SCAN": -51, "r²SCAN": -50}, "[1 0 -1]": {"HSE06": 41, "DD-r²SCAN": 41, "r²SCAN": 38}, "[0 1 1]": {"HSE06": -41, "DD-r²SCAN": -43, "r²SCAN": -44}, "[1 0 1]": {"HSE06": -137, "DD-r²SCAN": -142, "r²SCAN": -139}}}}], "levels": [{"transition": "(+2/+1)", "notes": ["In r²SCAN it lies outside the gap."], "above_the_valence_band_eV": {"HSE06": 0.23, "DD-r²SCAN": 0.11, "r²SCAN": 0.0}, "growth_of_its_distance_from_the_valence_band_meV_per_GPa": {"HSE06": 10, "DD-r²SCAN": 9, "r²SCAN": 9}, "growth_of_its_distance_from_the_conduction_band_meV_per_GPa": {"HSE06": 41, "DD-r²SCAN": 39, "r²SCAN": 37}}, {"transition": "(+1/0)", "above_the_valence_band_eV": {"HSE06": 0.45, "DD-r²SCAN": 0.41, "r²SCAN": 0.3}, "growth_of_its_distance_from_the_valence_band_meV_per_GPa": {"HSE06": -16, "DD-r²SCAN": -14, "r²SCAN": -15}, "growth_of_its_distance_from_the_conduction_band_meV_per_GPa": {"HSE06": 67, "DD-r²SCAN": 63, "r²SCAN": 62}}], "agreement_of_the_methods": "Each of the defect's volumes and slopes has 3 methods. Of the 31 that aren't close to zero, they agree on every sign, and their range is a median 6% of the largest size. They agree on the order of the charges' volumes.", "series_in_HSE06": {"hydrostatic_pressure": {"volume_change_%": [-1.5, 0.0, 1.5], "pressure_GPa": [1.12, 0.0, -1.04], "band_gap_eV": [0.796, 0.74, 0.686], "charge_+2": {"change_in_formation_energy_meV": [110, 0, -109], "the_same_at_the_conduction_band_meV": [222, 0, -217], "mean_distance_from_S_to_its_4_nearest_Ge_Å": [2.491, 2.507, 2.524], "mean_distance_from_O_to_its_2_nearest_Ge_Å": [1.765, 1.765, 1.765]}, "charge_+1": {"change_in_formation_energy_meV": [121, 0, -121], "the_same_at_the_conduction_band_meV": [177, 0, -175], "mean_distance_from_S_to_its_3_nearest_Ge_Å": [2.389, 2.401, 2.412], "mean_distance_from_O_to_its_2_nearest_Ge_Å": [1.765, 1.765, 1.766]}, "charge_0": {"change_in_formation_energy_meV": [101, 0, -105], "mean_distance_from_O_to_its_2_nearest_Ge_Å": [1.765, 1.765, 1.766], "mean_distance_from_S_to_its_3_nearest_Ge_Å": [2.349, 2.36, 2.37]}, "(+2/+1)_above_the_valence_band_eV": [0.236, 0.225, 0.214], "(+1/0)_above_the_valence_band_eV": [0.426, 0.446, 0.461]}, "biaxial_strain_on_(0 0 1)_unless_another_is_named": {"strain_%": [-2.0, -1.0, 0.0, 1.0, 2.0], "stress_GPa": [-3.05, -1.47, 0.0, 1.36, 2.62], "volume_change_per_unit_strain": 1.3, "band_gap_eV": [0.714, 0.735, 0.74, 0.598, 0.45], "rise_of_the_valence_top_beyond_its_mean_slope_meV": [102, 49, 0, 90, 178], "what_spin–orbit_coupling_would_add_to_that_rise_meV": [1, 1, 0, -35, -53], "charge_+2": {"plane": ["(0 1 0)", "(0 1 0)", null, "(0 0 1)", "(0 0 1)"], "change_in_formation_energy_meV": [369, 185, 0, 80, 149], "the_same_at_the_conduction_band_meV": [316, 175, 0, -204, -431], "mean_distance_from_S_to_its_4_nearest_Ge_Å": [2.479, 2.493, 2.507, 2.52, 2.534], "mean_distance_from_O_to_its_2_nearest_Ge_Å": [1.766, 1.765, 1.765, 1.765, 1.766]}, "charge_+1": {"plane": ["(0 0 1)", "(0 0 1)", null, "(0 1 0)", "(0 1 0)"], "change_in_formation_energy_meV": [269, 140, 0, -33, -78], "the_same_at_the_conduction_band_meV": [242, 135, 0, -175, -368], "mean_distance_from_S_to_its_3_nearest_Ge_Å": [2.389, 2.394, 2.401, 2.41, 2.42], "mean_distance_from_O_to_its_2_nearest_Ge_Å": [1.764, 1.765, 1.765, 1.766, 1.766]}, "charge_0": {"plane": ["(0 0 1)", "(0 0 1)", null, "(0 1 0)", "(0 1 0)"], "change_in_formation_energy_meV": [121, 72, 0, -106, -228], "mean_distance_from_O_to_its_2_nearest_Ge_Å": [1.764, 1.765, 1.765, 1.765, 1.766], "mean_distance_from_S_to_its_3_nearest_Ge_Å": [2.348, 2.354, 2.36, 2.37, 2.381]}, "(+2/+1)_above_the_valence_band_eV": [0.125, 0.18, 0.225, 0.113, -0.001], "notes": ["At +2%, (+2/+1) lies in the valence band, so the charge +2 isn't stable in the gap there, though the supercell holds it."], "(+1/0)_above_the_valence_band_eV": [0.298, 0.377, 0.446, 0.372, 0.295]}, "uniaxial_stress_along_[1 1 0]_unless_another_is_named": {"strain_%": [-1.0, 0.0, 1.0], "stress_GPa": [-1.42, 0.0, 1.35], "volume_change_per_unit_strain": 0.64, "band_gap_eV": [0.639, 0.74, 0.615], "rise_of_the_valence_top_beyond_its_mean_slope_meV": [68, 0, 43], "what_spin–orbit_coupling_would_add_to_that_rise_meV": [-26, 0, -11], "charge_+2": {"direction": ["[1 0 -1]", null, "[0 1 1]"], "change_in_formation_energy_meV": [139, 0, -2], "the_same_at_the_conduction_band_meV": [-64, 0, -252], "mean_distance_from_S_to_its_4_nearest_Ge_Å": [2.501, 2.507, 2.516], "mean_distance_from_O_to_its_2_nearest_Ge_Å": [1.765, 1.765, 1.765]}, "charge_+1": {"direction": ["[1 0 -1]", null, "[1 0 1]"], "change_in_formation_energy_meV": [43, 0, -97], "the_same_at_the_conduction_band_meV": [-58, 0, -222], "mean_distance_from_S_to_its_3_nearest_Ge_Å": [2.39, 2.401, 2.4], "mean_distance_from_O_to_its_2_nearest_Ge_Å": [1.766, 1.765, 1.766]}, "charge_0": {"direction": ["[1 0 -1]", null, "[1 0 1]"], "change_in_formation_energy_meV": [-46, 0, -141], "mean_distance_from_O_to_its_2_nearest_Ge_Å": [1.766, 1.765, 1.766], "mean_distance_from_S_to_its_3_nearest_Ge_Å": [2.352, 2.36, 2.361]}, "(+2/+1)_above_the_valence_band_eV": [0.13, 0.225, 0.13], "(+1/0)_above_the_valence_band_eV": [0.357, 0.446, 0.402]}}, "run_times": ["HSE06 relaxation and search for lower states of the perfect supercell, in the DFT code (256 atoms): 115 s on one H200.", "HSE06 relaxation and search for lower states, in the DFT code, 3 runs (257 atoms): 143 to 152 s each on one H100.", "HSE06 relaxations and searches for lower states under strain of the perfect supercell, in the DFT code, 4 runs (256 atoms): 223 to 445 s each on one H100.", "HSE06 relaxations and searches for lower states under strain of the perfect supercell, in the DFT code, 2 runs (256 atoms): 219 to 415 s each on one H200.", "HSE06 relaxations and searches for lower states under strain, in the DFT code, 3 runs (257 atoms): 1,098 to 1,127 s each on one H100.", "r²SCAN relaxation and search for lower states of the perfect supercell, in the DFT code (256 atoms): 295 s on 32 vCPUs (AMD EPYC).", "r²SCAN relaxation, in the DFT code, 2 runs (257 atoms): 760 to 1,076 s each on 32 vCPUs (AMD EPYC 9755).", "DD-r²SCAN relaxation and search for lower states of the perfect supercell, in the DFT code (256 atoms): 132 s on one H200.", "DD-r²SCAN relaxation and search for lower states, in the DFT code, 3 runs (257 atoms): 172 to 178 s each on one H100.", "r²SCAN relaxation and search for lower states, in the DFT code, 3 runs (257 atoms): 696 to 1,568 s each on 32 vCPUs (AMD EPYC 9755, Intel Xeon 6975P-C)."]}